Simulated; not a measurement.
{"formula": "Y3(BO3)S3", "space_group": "P-1", "property": "orbital make-up of the electronic states", "method": {"name": "r²SCAN, with Löwdin's projections of the states", "program": "our DFT code", "known_error": "In our tests on 61 crystals, our DFT code and VASP agreed within 0.05 eV on a centre and 1 point on a share nine times in ten, but another choice of orbitals often changes a share by 10 to 60% of itself, and typically moves a centre by 0.1 eV, or by 0.3 for an early metal's d and 0.7 for a metal's p."}, "notes": ["Our DFT code projects the states on free atoms' orbitals, made orthogonal by Löwdin's method, and our own script averages over energy, so counts and shares are approximate.", "A shell's centre is the mean energy of the middle 80% of its filled states, over all its element's atoms, and its marks are the means around their 10% and 90% points. Its count includes its share of the bonds, so a formally empty shell has one too.", "What a shell has below the lowest energy that is counted, as in the 2s bands of N, O and F, is left out, so its count can be short.", "Energies are from the valence-band top, and states are counted down to −12 eV. A shell may have gaps between its marks, so its centre is a mean and needn't be a level. Weight in a distant band can pull a mark far out, and the centre too.", "The shares of the highest filled and the lowest empty state are means over any states that are degenerate with them. Those within 0.3 eV can differ, since a flatter band nearby can outweigh that state.", "The rest of the states lies in shells that aren't named, such as most elements' outer s, or in no orbital, as between the atoms. Most metals' empty p shells aren't projected on, so their neighbours' counts and shares take in part of that weight.", "The d shell of Y is wide enough to take in part of the neighbours' states, so its weight in the filled states can be too high.", "The remaining notes are on the crystal's structure and ground state.", "The gap in r²SCAN is typically 20 to 30% too narrow, by our tests."], "values": {"filled_shells": {"Y 4d": {"electrons_per_atom": 1.5, "centre_eV": -3.62, "lower_mark_eV": -10.2, "upper_mark_eV": -1.1}, "B 2p": {"electrons_per_atom": 1.0, "centre_eV": -6.31, "lower_mark_eV": -6.9, "upper_mark_eV": -4.9}, "O 2p": {"electrons_per_atom": 4.9, "centre_eV": -4.59, "lower_mark_eV": -7.2, "upper_mark_eV": -2.6}, "S 3p": {"electrons_per_atom": 4.8, "centre_eV": -1.96, "lower_mark_eV": -3.6, "upper_mark_eV": -0.7}}, "shares_within_0.3_eV_of_the_valence_band_top_percent": {"S 3p": 88, "Y 4d": 6, "O 2p": 3, "the rest": 4}, "shares_within_0.3_eV_of_the_conduction_band_bottom_percent": {"Y 4d": 80, "S 3p": 7, "O 2p": 3, "the rest": 9}, "shares_of_the_highest_filled_state_percent": {"S 3p": 90, "O 2p": 4, "Y 4d": 3, "the rest": 3}, "shares_of_the_lowest_empty_state_percent": {"Y 4d": 81, "S 3p": 5, "O 2p": 4, "the rest": 9}}, "structure": {"cell": {"a": 3.924, "b": 7.533, "c": 11.094, "alpha": 91.28, "beta": 91.25, "gamma": 90.41}, "sites": [["Y", "2i", 0.2307, 0.1287, 0.1784], ["Y", "2i", 0.2269, 0.7364, 0.5064], ["Y", "2i", 0.2633, 0.64, 0.1483], ["B", "2i", 0.3912, 0.0616, 0.6466], ["O", "2i", 0.2655, 0.1333, 0.5424], ["O", "2i", 0.277, 0.9006, 0.6865], ["O", "2i", 0.3182, 0.8625, 0.3021], ["S", "2i", 0.2376, 0.1257, 0.9178], ["S", "2i", 0.2511, 0.4425, 0.3601], ["S", "2i", 0.2528, 0.6164, 0.8954]], "relaxed_in": "r²SCAN", "starting_structure": "a guess, made by putting other elements into another crystal's structure, and relaxing or resizing it with learned potentials"}, "ground_state": {"method": "r²SCAN", "program": "our DFT code", "energy_above_hull_meV_per_atom": 15, "magnetic_order": "none"}, "run_times": {"this_property": ["Our DFT code, r²SCAN single point with density of states (20 atoms, 84 k-points, 560-point k-mesh for the density of states): 53 s on 16 vCPUs (AMD EPYC)."]}}